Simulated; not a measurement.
{"formula": "Cu3Cr4S8", "space_group": "R3m", "property": "Bader charges", "method": {"name": "r²SCAN, with Bader's analysis of the density", "program": "our DFT code", "known_error": "In our tests on over 100 crystals, our DFT code's and VASP's mean charges of an element differed by 0.01 e in the median, and by about 0.3 e at most, in perchlorates, where our DFT code's match a calculation with all the electrons."}, "notes": ["Sites are numbered by element in the order of the structure's list, and are given only where an element's atoms differ by 0.05 e or more.", "A Bader charge is not an oxidation state: in a salt it's usually smaller, and in an alloy it also counts how the atoms share the space.", "Our own script averages the atoms' charges, and gives any maximum of the density on a bond between two like atoms of a non-metal or metalloid to those atoms.", "Electrons between the atoms, as in an electride, count as an atom's unless the density has a maximum there.", "The remaining notes are on the crystal's structure and ground state.", "Without a U, r²SCAN can turn an insulating sulfide or selenide with moments into a metal, as r²SCAN did GaV₄S₈ in our tests, though most such metals had no gap in HSE06 either.", "r²SCAN can give a metal moments that are too large, or that the real one lacks, and can choose the wrong order."], "structure": {"cell": {"a": 7.003, "c": 18.037}, "sites": [["Cu", "9b", 0.1654, 0.8346, 0], ["Cr", "3a", 0, 0, 0.8053], ["Cr", "9b", 0.1729, 0.8271, 0.1466], ["S", "3a", 0, 0, 0.0642], ["S", "3a", 0, 0, 0.5515], ["S", "9b", 0.1659, 0.8341, 0.3989], ["S", "9b", 0.1654, 0.8346, 0.8783]], "relaxed_in": "r²SCAN", "starting_structure": "a guess, made by putting other elements into another crystal's structure, and relaxing or resizing it with learned potentials"}, "values": {"mean_charges_e": {"Cu": 0.59, "Cr": 1.38, "S": -0.91}, "charges_of_unlike_sites_e": {"S1": -0.95, "S2": -0.83, "S3": -0.93, "S4": -0.9}, "mean_basin_volumes_Å3": {"Cu": 13.4, "Cr": 9.6, "S": 22.1}}, "ground_state": {"method": "r²SCAN", "program": "our DFT code", "energy_above_hull_meV_per_atom": 34, "magnetic_order": "ferromagnetic"}, "run_times": {"this_property": ["Our DFT code, r²SCAN single point with Bader charges (15 atoms, 8×8×8 k-mesh, spin-polarised): 51 s on 16 vCPUs (AMD EPYC)."]}}